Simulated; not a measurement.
{"material": "I4₁/amd ZrSiO₄(110) on Pnma Ca₂Ge(100)", "family": "junctions of semiconductors and insulators", "design": {"substrate": "Ca2Ge", "film": "ZrSiO4", "fit": 1}, "method": "One abrupt interface between two stoichiometric slabs in vacuum, at 0 K, with the film strained to the substrate. Indices are on the axes of each space group's standard setting. Each crystal was relaxed beforehand in r²SCAN+rVV10 in VASP. The learned potential PET-MAD ranked its faces and endings, and with D3 chose the arrangement, and but for magnetic metals and some other magnets set the film's thinning and inner displacements and each slab's far face, which DFT holds as they are. r²SCAN+rVV10 in our DFT code (PAW, 480 eV, dipole correction) relaxed up to 6 Å on each side of the interface, and the same atoms of each slab alone, for up to three pairs of endings. The values are those of the pair with the highest work of separation less the cost of its two cuts, which is the potential's less what the bare slabs gain in DFT. Band edges are those of the unstrained bulk crystals in HSE06, plus any spin–orbit shift from r²SCAN in VASP, lined up by the atoms' potentials in each slab's middle, and followed to the interface along any field there.", "check_against_measurements": {"summary": "The valence offsets were compared with published measurements on 103 pairs, whatever face was measured, and the conduction offsets on 40, many of them derived from measured gaps. They were 0.91 and 0.93 eV off (root mean square). Half of the valence offsets were within 0.38 eV, but 19 missed by over 1 eV, and the worst by 3.9 eV. Sorted afterwards, those with a face that is said to be made neutral by a partly filled plane, or with a warning of a field, did no better than predicting no change, and those with a gap of over 6 eV were about 1.2 eV off. The work and the dipole are unchecked. About a fifth of the library was added after this comparison: most of its magnets, ordered alloys and semimetals, every crystal of over 24 atoms, and those with Pr, Nd or a noble gas.", "properties": {"valence offset": {"bar": "missed, with a mean error in a change of 0.92 eV, against a bar of 0.35 and 1.76 for predicting no change", "least_change_taken_as_resolved": "0.95 eV"}, "conduction offset": {"bar": "missed, with a mean error in a change of 0.70 eV, against a bar of 0.35 and 1.42 for predicting no change", "least_change_taken_as_resolved": "0.95 eV"}}}, "warnings": ["Nothing tests how far the two crystals would react in time, or whether this interface could be grown. Other faces, endings or oxygen contents can give very different values."], "caution": "Some of these results are doubtful; see the notes after them.", "substrate": {"formula": "Ca2Ge", "space_group": "Pnma", "lattice_lengths_A": [7.615, 4.823, 8.999], "face": "(100)", "cells_in_the_ending": 1, "outer_planes_before_relaxing": "Ca, Ca at 1.0 Å, Ge₂ at 1.8 Å, Ca at 2.5 Å (the cut goes through a plane of Ca₂, and leaves it partly filled, with Ca)", "on_the_relaxed_bare_face": "each element's outermost atom lies at a depth of 0.0 Å for Ca and 1.1 Å for Ge", "hse06_gap_eV": 0.69, "r2scan_rvv10_gap_without_spin_orbit_coupling_eV": 0.56, "spin_orbit_coupling_included": true, "bare_ionisation_energy_eV": 2.42, "bare_electron_affinity_eV": 1.72}, "film": {"formula": "ZrSiO4", "space_group": "I4_1/amd", "lattice_lengths_A": [6.605, 6.605, 5.99], "face": "(110)", "cells_in_the_ending": 1, "outer_planes_before_relaxing": "O₂, ZrSi at 0.9 Å, O₂ at 1.7 Å, O₂ at 2.3 Å", "on_the_relaxed_bare_face": "each element's outermost atom lies at a depth of 0.0 Å for O, 0.8 Å for Si and 1.0 Å for Zr", "note": "The lattice lengths are the unstrained crystal's, and the bare levels the strained film's.", "hse06_gap_eV": 6.49, "r2scan_rvv10_gap_without_spin_orbit_coupling_eV": 5.27, "spin_orbit_coupling_included": true, "bare_ionisation_energy_eV": 9.29, "bare_electron_affinity_eV": 2.8}, "fit": "3 cells of ZrSiO₄(110) on 2 of Ca₂Ge(100), with [1-10] along [010], in 86.8 Å² and 216 atoms; the film is strained by +3.2% and +0.2% in the plane and −2.2% along its normal", "values": {"valence_offset_eV": -5.58, "conduction_offset_eV": 0.21, "work_of_separation_J_per_m2": 0.84, "shortest_distance_across_A": 2.24, "interface_dipole_eV": 1.28, "alignment": "straddling (type I), with the lower conduction edge in Ca₂Ge and the higher valence edge in Ca₂Ge"}, "standard_errors": {}, "definitions": {"valence_offset_eV": "The film's valence edge less the substrate's.", "conduction_offset_eV": "The film's conduction edge less the substrate's.", "work_of_separation_J_per_m2": "The energy to part the interface into two relaxed slabs, with the film still strained.", "shortest_distance_across_A": "The shortest distance between an atom of the substrate and one of the film.", "interface_dipole_eV": "How far joining raises the film's levels against the substrate's, from where a common vacuum level puts them."}, "search": ["the learned potential PET-MAD, with D3's dispersion, relaxed 32 placings, and has a work of separation of 1.09 J/m² for this one", "Ca₂Ge ends, before relaxing and in one cell of its face, in Ca, Ca at 1.0 Å, Ge₂ at 1.8 Å, Ca at 2.5 Å (the cut goes through a plane of Ca₂, and leaves it partly filled, with Ca)", "ZrSiO₄ ends, before relaxing and in one cell of its face, in O₂, ZrSi at 0.9 Å, O₂ at 1.7 Å, O₂ at 2.3 Å"], "other_endings": [], "bonding": "shortest distance across 2.24 Å (O–Ca, the film's atom first); contacts within 1.17 times their covalent radii and 0.7 Å of both atoms' shortest: O–Ca 6.9 per nm² at 2.24–2.37 Å, Zr–Ge 1.2 per nm² at 3.03 Å", "structure": {"cell_A": [[-9.646, 0.0, 0.0], [-4.823, -8.999, 0.0], [0.0, 0.0, 56.0]], "symbols": "Ca Ca Ge Ge Ca Ca Ca Ca Ge Ge Ca Ca Ca Ca Ge Ge Ca Ca Ca Ca Ge Ge Ca Ca Ca Ca Ge Ge Ca Ca Ca Ca Ge Ge Ca Ca Ca Ca Ge Ge Ca Ca Ca Ca Ge Ge Ca Ca Ca Ca Ge Ge Ca Ca Ca Ca Ge Ge Ca Ca Ca Ca Ge Ge Ca Ca Ca Ca Ge Ge Ca Ca O O Zr Si O O O O Zr Si O O O O Zr Si O O O O Zr Si O O O O Zr Si O O O O Zr Si O O O O Zr Si O O O O Zr Si O O O O Zr Si O O O O Zr Si O O O O Zr Si O O O O Zr Si O O O O Zr Si O O O O Zr Si O O O O Zr Si O O O O Zr Si O O O O Zr Si O O O O Zr Si O O O O Zr Si O O O O Zr Si O O O O Zr Si O O O O Zr Si O O O O Zr Si O O O O Zr Si O O", "substrate_atoms": 72, "positions_from_the_learned_potential_A": [[-8.44, -1.68, 7.32], [-8.44, -5.35, 7.79], [-6.03, -3.44, 8.41], [-8.44, -8.03, 8.89], [-6.03, -0.52, 9.51], [-6.03, -6.1, 10.4], [-8.44, -2.88, 10.76], [-8.44, -8.31, 11.85], [-6.03, -0.93, 12.5], [-8.44, -5.43, 12.56], [-6.03, -3.81, 13.26], [-6.03, -7.39, 14.3], [-8.44, -1.6, 14.58], [-8.44, -5.19, 15.61], [-6.03, -3.57, 16.31], [-8.44, -8.07, 16.37], [-6.03, -0.69, 17.07], [-6.03, -6.1, 18.1], [-8.44, -2.89, 18.38], [-8.44, -8.31, 19.42], [-6.03, -0.93, 20.12], [-8.44, -5.43, 20.17], [-6.03, -3.81, 20.88], [-6.03, -7.39, 21.91], [-8.44, -1.6, 22.19], [-8.44, -5.19, 23.23], [-6.03, -3.57, 23.93], [-8.47, -8.09, 23.8], [-6.03, -0.67, 24.62], [-6.0, -5.9, 26.05], [-8.37, -2.88, 26.06], [-8.41, -8.4, 26.85], [-6.01, -0.91, 27.57], [-8.53, -5.49, 27.56], [-6.07, -3.6, 29.15], [-6.04, -8.73, 29.68], [-3.62, -1.68, 7.32], [-3.62, -5.35, 7.79], [-10.85, -3.44, 8.41], [-13.26, -8.03, 8.89], [-1.2, -0.52, 9.51], [-10.85, -6.1, 10.4], [-3.62, -2.88, 10.76], [-13.26, -8.31, 11.85], [-1.21, -0.93, 12.5], [-3.62, -5.43, 12.56], [-10.85, -3.81, 13.26], [-10.85, -7.39, 14.3], [-3.62, -1.6, 14.58], [-3.62, -5.19, 15.61], [-10.85, -3.57, 16.31], [-13.26, -8.07, 16.37], [-1.21, -0.69, 17.07], [-10.85, -6.1, 18.1], [-3.62, -2.89, 18.38], [-13.26, -8.31, 19.42], [-1.21, -0.93, 20.12], [-3.62, -5.43, 20.17], [-10.85, -3.81, 20.88], [-10.85, -7.39, 21.91], [-3.62, -1.6, 22.19], [-3.62, -5.19, 23.23], [-10.85, -3.57, 23.93], [-13.25, -8.03, 23.96], [-1.21, -0.66, 24.5], [-10.83, -6.09, 25.7], [-3.7, -2.85, 26.2], [-13.28, -8.45, 27.03], [-1.2, -1.17, 27.29], [-3.68, -5.45, 28.49], [-10.76, -3.71, 28.63], [-10.79, -7.11, 29.27], [-10.27, -2.27, 48.68], [-6.63, -1.89, 48.68], [-6.04, -3.58, 47.64], [-6.04, -0.58, 47.89], [-2.22, -2.61, 46.96], [-5.04, -1.55, 46.95], [-2.73, -0.15, 46.29], [-4.53, -4.01, 46.29], [-3.63, -2.08, 45.47], [-8.45, -2.08, 45.45], [-4.49, -0.15, 44.6], [-2.76, -4.0, 44.6], [-5.18, -2.5, 44.03], [-2.08, -1.66, 44.03], [-6.04, -0.58, 43.18], [-6.04, -3.58, 43.18], [-6.92, -2.51, 42.33], [-9.98, -1.65, 42.33], [-2.75, -3.15, 41.74], [-4.51, -1.01, 41.74], [-8.45, -2.08, 40.89], [-3.63, -2.08, 40.89], [-4.51, -3.15, 40.04], [-2.75, -1.01, 40.04], [-9.99, -2.51, 39.46], [-6.92, -1.65, 39.46], [-1.22, -0.58, 38.61], [-6.04, -0.58, 38.61], [-2.1, -2.51, 37.76], [-5.16, -1.65, 37.76], [-2.75, -0.15, 37.17], [-4.51, -4.01, 37.17], [-3.63, -2.08, 36.32], [-8.45, -2.08, 36.32], [-4.5, -0.15, 35.45], [-2.78, -4.0, 35.42], [-5.14, -2.53, 34.84], [-2.12, -1.65, 34.81], [-6.04, -0.6, 34.11], [-5.96, -3.63, 33.98], [-6.88, -2.56, 33.14], [-10.01, -1.66, 33.13], [-2.64, -3.07, 32.3], [-4.55, -0.99, 32.61], [-8.51, -8.03, 32.03], [-3.69, -1.99, 31.59], [-4.57, -3.1, 30.82], [-3.0, -0.67, 30.81], [-5.44, -5.27, 48.68], [-11.45, -4.89, 48.68], [-10.86, -6.58, 47.64], [-10.86, -3.58, 47.89], [-7.04, -5.61, 46.96], [-9.86, -4.55, 46.95], [-7.55, -3.15, 46.29], [-9.35, -7.01, 46.29], [-8.45, -5.08, 45.47], [-3.63, -5.08, 45.45], [-9.32, -3.15, 44.6], [-7.58, -7.0, 44.6], [-10.0, -5.5, 44.03], [-6.9, -4.66, 44.03], [-10.86, -3.58, 43.18], [-10.86, -6.58, 43.18], [-11.74, -5.51, 42.33], [-5.16, -4.65, 42.33], [-7.57, -6.15, 41.74], [-9.33, -4.01, 41.74], [-3.63, -5.08, 40.89], [-8.45, -5.08, 40.89], [-9.33, -6.15, 40.04], [-7.57, -4.01, 40.04], [-5.16, -5.51, 39.46], [-11.74, -4.65, 39.46], [-6.04, -3.58, 38.61], [-10.86, -3.58, 38.61], [-6.92, -5.51, 37.76], [-9.98, -4.65, 37.76], [-7.57, -3.15, 37.17], [-9.33, -7.01, 37.17], [-8.45, -5.08, 36.32], [-3.63, -5.08, 36.32], [-9.31, -3.14, 35.4], [-7.6, -7.02, 35.4], [-10.04, -5.47, 34.85], [-6.85, -4.68, 34.83], [-10.92, -3.58, 34.01], [-10.95, -6.53, 34.04], [-11.79, -5.46, 33.13], [-5.1, -4.68, 33.08], [-7.5, -6.09, 32.51], [-9.42, -4.05, 32.49], [-8.43, -2.12, 31.94], [-8.47, -5.09, 31.61], [-9.22, -6.36, 30.87], [-7.79, -3.84, 30.77], [-10.27, -8.27, 48.68], [-6.63, -7.89, 48.68], [-1.22, -0.58, 47.64], [-6.04, -6.58, 47.89], [-11.87, -8.61, 46.96], [-5.04, -7.55, 46.95], [-12.37, -6.15, 46.29], [-9.35, -1.01, 46.29], [-13.27, -8.08, 45.47], [-8.45, -8.08, 45.45], [-4.49, -6.15, 44.6], [-7.58, -1.0, 44.6], [-5.18, -8.5, 44.03], [-11.73, -7.66, 44.03], [-6.04, -6.58, 43.18], [-1.22, -0.58, 43.18], [-6.92, -8.51, 42.33], [-9.98, -7.65, 42.33], [-7.57, -0.15, 41.74], [-4.51, -7.01, 41.74], [-8.45, -8.08, 40.89], [-13.27, -8.08, 40.89], [-9.33, -0.15, 40.04], [-12.4, -7.01, 40.04], [-9.99, -8.51, 39.46], [-6.92, -7.65, 39.46], [-10.86, -6.58, 38.61], [-6.04, -6.58, 38.61], [-11.74, -8.51, 37.76], [-5.16, -7.65, 37.76], [-12.39, -6.15, 37.17], [-9.33, -1.01, 37.17], [-13.27, -8.08, 36.32], [-8.45, -8.08, 36.32], [-4.48, -6.14, 35.42], [-7.57, -1.02, 35.45], [-5.13, -8.5, 34.82], [-11.8, -7.63, 34.86], [-5.98, -6.56, 34.01], [-1.21, -0.58, 34.03], [-6.87, -8.49, 33.14], [-10.06, -7.64, 33.22], [-7.56, -0.22, 32.69], [-4.61, -7.07, 32.33], [-3.59, -5.09, 31.56], [-13.15, -8.14, 31.71], [-9.02, -0.36, 30.82], [-12.17, -7.08, 31.04]], "relaxed_positions_A": [[-8.44, -1.68, 7.32], [-8.44, -5.35, 7.79], [-6.03, -3.44, 8.41], [-8.44, -8.03, 8.89], [-6.03, -0.52, 9.51], [-6.03, -6.1, 10.4], [-8.44, -2.88, 10.76], [-8.44, -8.31, 11.85], [-6.03, -0.93, 12.5], [-8.44, -5.43, 12.56], [-6.03, -3.81, 13.26], [-6.03, -7.39, 14.3], [-8.44, -1.6, 14.58], [-8.44, -5.19, 15.61], [-6.03, -3.57, 16.31], [-8.44, -8.07, 16.37], [-6.03, -0.69, 17.07], [-6.03, -6.1, 18.1], [-8.44, -2.89, 18.38], [-8.44, -8.31, 19.42], [-6.03, -0.93, 20.12], [-8.44, -5.43, 20.17], [-6.03, -3.81, 20.88], [-6.03, -7.39, 21.91], [-8.44, -1.6, 22.19], [-8.44, -5.19, 23.23], [-6.03, -3.57, 23.93], [-8.46, -8.08, 23.9], [-6.02, -0.7, 24.7], [-6.05, -6.01, 25.87], [-8.38, -2.9, 26.07], [-8.39, -8.44, 26.97], [-6.0, -0.92, 27.73], [-8.5, -5.53, 27.58], [-6.11, -3.63, 29.09], [-6.14, -8.67, 29.62], [-3.62, -1.68, 7.32], [-3.62, -5.35, 7.79], [-10.85, -3.44, 8.41], [-13.26, -8.03, 8.89], [-1.2, -0.52, 9.51], [-10.85, -6.1, 10.4], [-3.62, -2.88, 10.76], [-13.26, -8.31, 11.85], [-1.21, -0.93, 12.5], [-3.62, -5.43, 12.56], [-10.85, -3.81, 13.26], [-10.85, -7.39, 14.3], [-3.62, -1.6, 14.58], [-3.62, -5.19, 15.61], [-10.85, -3.57, 16.31], [-13.26, -8.07, 16.37], [-1.21, -0.69, 17.07], [-10.85, -6.1, 18.1], [-3.62, -2.89, 18.38], [-13.26, -8.31, 19.42], [-1.21, -0.93, 20.12], [-3.62, -5.43, 20.17], [-10.85, -3.81, 20.88], [-10.85, -7.39, 21.91], [-3.62, -1.6, 22.19], [-3.62, -5.19, 23.23], [-10.85, -3.57, 23.93], [-13.23, -8.02, 24.04], [-1.2, -0.68, 24.52], [-10.78, -6.19, 25.62], [-3.7, -2.92, 26.22], [-13.29, -8.44, 27.11], [-1.17, -1.21, 27.31], [-3.68, -5.44, 28.5], [-10.75, -3.74, 28.59], [-10.81, -7.09, 29.25], [-10.31, -2.23, 48.57], [-6.67, -1.86, 48.57], [-6.08, -3.55, 47.53], [-6.08, -0.55, 47.78], [-2.26, -2.58, 46.84], [-5.08, -1.52, 46.84], [-2.77, -0.12, 46.18], [-4.57, -3.98, 46.18], [-3.67, -2.05, 45.36], [-8.49, -2.05, 45.33], [-4.53, -0.12, 44.48], [-2.8, -3.97, 44.48], [-5.22, -2.47, 43.92], [-2.12, -1.63, 43.92], [-6.08, -0.55, 43.06], [-6.08, -3.55, 43.06], [-6.96, -2.47, 42.21], [-10.02, -1.62, 42.22], [-2.79, -3.12, 41.63], [-4.55, -0.97, 41.63], [-8.49, -2.05, 40.78], [-3.67, -2.05, 40.78], [-4.55, -3.12, 39.93], [-2.79, -0.97, 39.93], [-10.03, -2.47, 39.35], [-6.96, -1.62, 39.34], [-1.26, -0.55, 38.49], [-6.08, -0.55, 38.49], [-2.14, -2.47, 37.64], [-5.2, -1.62, 37.65], [-2.79, -0.12, 37.06], [-4.55, -3.97, 37.06], [-3.67, -2.05, 36.21], [-8.49, -2.05, 36.21], [-4.55, -0.13, 35.38], [-2.8, -3.96, 35.36], [-5.18, -2.5, 34.77], [-2.16, -1.61, 34.74], [-6.07, -0.57, 33.97], [-6.04, -3.58, 33.9], [-6.93, -2.49, 33.08], [-10.05, -1.62, 33.06], [-2.69, -3.08, 32.31], [-4.6, -0.99, 32.49], [-8.55, -8.02, 31.83], [-3.71, -2.01, 31.53], [-4.57, -3.15, 30.78], [-2.92, -0.76, 30.8], [-5.49, -5.23, 48.57], [-11.49, -4.86, 48.57], [-10.9, -6.55, 47.53], [-10.9, -3.55, 47.78], [-7.08, -5.58, 46.84], [-9.91, -4.52, 46.84], [-7.59, -3.12, 46.18], [-9.39, -6.98, 46.18], [-8.49, -5.05, 45.36], [-3.67, -5.05, 45.33], [-9.36, -3.12, 44.48], [-7.63, -6.97, 44.48], [-10.04, -5.47, 43.92], [-6.95, -4.62, 43.92], [-10.9, -3.55, 43.06], [-10.9, -6.55, 43.06], [-11.78, -5.47, 42.21], [-5.2, -4.62, 42.22], [-7.61, -6.12, 41.63], [-9.37, -3.97, 41.63], [-3.67, -5.05, 40.78], [-8.49, -5.05, 40.78], [-9.37, -6.12, 39.93], [-7.61, -3.97, 39.93], [-5.2, -5.47, 39.35], [-11.78, -4.62, 39.34], [-6.08, -3.55, 38.49], [-10.9, -3.55, 38.49], [-6.96, -5.47, 37.64], [-10.02, -4.62, 37.65], [-7.61, -3.12, 37.06], [-9.37, -6.97, 37.06], [-8.49, -5.05, 36.21], [-3.67, -5.05, 36.21], [-9.37, -3.11, 35.34], [-7.62, -6.97, 35.34], [-10.04, -5.46, 34.77], [-6.93, -4.63, 34.76], [-10.95, -3.55, 33.89], [-10.96, -6.52, 33.94], [-11.8, -5.42, 33.07], [-5.19, -4.65, 33.02], [-7.55, -6.07, 32.41], [-9.42, -3.96, 32.47], [-8.46, -2.05, 31.78], [-8.54, -5.04, 31.56], [-9.43, -6.21, 30.9], [-7.81, -3.81, 30.73], [-10.31, -8.23, 48.57], [-6.67, -7.86, 48.57], [-1.26, -0.55, 47.53], [-6.08, -6.55, 47.78], [-11.91, -8.58, 46.84], [-5.08, -7.52, 46.84], [-12.41, -6.12, 46.18], [-9.39, -0.98, 46.18], [-13.32, -8.05, 45.36], [-8.49, -8.05, 45.33], [-4.53, -6.12, 44.48], [-7.63, -0.97, 44.48], [-5.22, -8.47, 43.92], [-11.77, -7.62, 43.92], [-6.08, -6.55, 43.06], [-1.26, -0.55, 43.06], [-6.96, -8.47, 42.21], [-10.02, -7.62, 42.22], [-7.61, -0.12, 41.63], [-4.55, -6.97, 41.63], [-8.49, -8.05, 40.78], [-13.31, -8.05, 40.78], [-9.37, -0.12, 39.93], [-12.44, -6.97, 39.93], [-10.03, -8.47, 39.35], [-6.96, -7.62, 39.34], [-10.9, -6.55, 38.49], [-6.08, -6.55, 38.49], [-11.78, -8.47, 37.64], [-5.2, -7.62, 37.65], [-12.43, -6.12, 37.06], [-9.37, -0.97, 37.06], [-13.31, -8.05, 36.21], [-8.49, -8.05, 36.21], [-4.54, -6.12, 35.35], [-7.6, -0.97, 35.38], [-5.18, -8.47, 34.76], [-11.82, -7.59, 34.8], [-6.05, -6.52, 33.89], [-1.26, -0.54, 33.92], [-6.93, -8.43, 33.06], [-10.09, -7.65, 33.14], [-7.61, -0.17, 32.6], [-4.63, -7.0, 32.34], [-3.64, -5.07, 31.51], [-13.23, -8.08, 31.66], [-9.15, -0.26, 30.79], [-12.25, -7.01, 30.99]], "largest_force_eV_per_A": 0.074}, "notes_on_the_results": {"warnings": ["Ca₂Ge's bare levels, and so the dipole, are those of its partly filled plane, and may be far from a real surface's. So may the line-up, where the crystals hardly bond.", "The joined cell has rearranged, moving an atom of Ca in Ca₂Ge by 1.3 Å, and another search could end elsewhere."]}, "run_times": ["structure search with the learned potential PET-MAD and D3 (216 atoms): 755 s on 16 vCPUs (AMD EPYC).", "r²SCAN+rVV10 potentials and edges of a bulk crystal in our DFT code, 2 runs (12 atoms): 5 to 6 s each on 16 vCPUs (AMD EPYC).", "HSE06 band edges of a bulk crystal in our DFT code, 2 runs (12 atoms): 9 to 10 s each on 16 vCPUs (AMD EPYC).", "r²SCAN+rVV10 relaxation of a slab in our DFT code, 3 runs (72 to 216 atoms): 53 to 1,223 s each on 16 vCPUs (AMD EPYC, Intel Xeon).", "r²SCAN+rVV10 single point of a slab in our DFT code (216 atoms): 789 s on 60 vCPUs (Intel Xeon).", "r²SCAN+rVV10 single point of a slab in our DFT code, 2 runs (72 to 144 atoms): 105 to 111 s each on 16 vCPUs (AMD EPYC)."]}